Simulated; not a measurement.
{"property": "local vibrational modes of a defect", "host": "4H-SiC", "formula": "SiC", "defect": "P on a site of Si paired with an interstitial H", "symbol": "P_Si–H_i", "charge": "0", "space_group_of_the_host": "P6_3mc", "series": ["Local modes of an interstitial H paired with another defect, in 4H-SiC", "Local modes of P_Si–H_i in 4H-SiC, by charge", "Local modes of P_Si–H_i(0) across hosts"], "method": "Every value is calculated by DFT, and not measured, in the plane-wave PAW program VASP 6.6.1, and is in the meta-GGA r²SCAN unless it's under another method's name. The cell has 96 sites, on the lattice of r²SCAN in our DFT code, with one mean-value k-point, a cutoff of 500 eV and the PAW files C_GW_new, H_GW, P_GW and Si. Each run began with a rough one in PBEsol. The form and spin that it starts from were the lowest at this charge in HSE06, in a search of many sites, shapes and spins in our DFT code, on an earlier build, in which this charge is stable for some Fermi levels. That leaves out states whose carrier spreads into the host's bands. Such a search misses a lower form in about 4% of cases. r²SCAN relaxed that start, and moved each light atom (H#1 and P#2) by ±0.02 Å along three axes. The other force constants began as the perfect supercell's in r²SCAN, with guessed springs for new bonds. Those that a local mode needs were then calculated, by further moves along it, until at least 95% of it lay along calculated moves. That analysis is by our own code. To compare methods, the screened hybrid HSE06 and the GGAs PBEsol and RPBE were each set to relax the defect in that cell, and to move it there along the highest of those modes, up to three (only the highest of a degenerate set), allowing for a small change in their shape. All keep that one lattice. Each method's own would change its values. There is no dispersion term, spin–orbit coupling, temperature or zero-point expansion of the lattice.", "lab_check": "For modes of H, r²SCAN passed a check against 43 measured lines, mostly stretches, in Si, Ge, III–V and II–VI compounds and oxides. Taking the anharmonic fundamental where one is given, it was 3.3% off on average and 12% at worst, and its changes between defects in one host were 15% off, with the right sign in all 61 that were over 3%. Ten of those stretches have only a harmonic value, which was 5% too high on average. With the same anharmonic shifts, HSE06 was about 4% off (mostly too high), PBEsol 6% (mostly too low) and RPBE 3%. For modes of heavier atoms, r²SCAN passed a check against 45 measured lines in semiconductors, with none in an oxide. It found no mode for one. Its harmonic values of the rest were 2.0% off on average and 9% at worst, and its changes between defects in one host were 8% off, with the right sign in 269 of the 270 that were over 3%. HSE06 was about 2% off, and PBEsol and RPBE 3 to 4% too low. Over both H and heavier atoms, 45 isotope shifts were 4.6% off. Most of the measured lines were read in abstracts, reviews and tables, and no mode in a gap of the host's bands was among them.", "known_error": "In 95 defects in oxides, nitrides and other crystals with wide gaps, a cell of about twice this size changed local modes by 0.5% on average and 2.6% at most, but for one that relaxed otherwise. A 2×2×2 k-mesh changed those of about 120 defects by 0.2% on average and 3% at most. Harder PAW files at 950 eV changed 115 defects' modes by 0.5% on average and 7% at most. Moving every atom changed three defects' by at most 0.2%. A mode near a band's edge can count as local in one cell and not in another, and one can be missed if it's weakly localised, above all in a gap, or if it lies mostly on a displaced neighbour. Under 1,000 cm⁻¹ HSE06's values, which come from its forces, are now and then rough. ", "definitions": "A local mode here lies outside the perfect crystal's phonon bands (over 1% above their top, or in a gap and 2.5% clear of them), and has at least 30% of its kinetic energy on the light atoms and their neighbours. The defect's other atoms may have modes of their own, which are given apart, and only where they were calculated and lie over 2% above the bands. The point group is that of the atoms within about 3 Å of the defect, to 0.05 Å. Modes that it makes degenerate are given as one, at their mean, since the cell's shape and its k-points can split them, and can lower the point group too. Wavenumbers are harmonic unless they're called anharmonic, and are for each element's commonest isotope. Whether a mode shows in infrared absorption or Raman scattering isn't calculated. A light atom's force constants and own wavenumbers are with every other atom held, along its three principal axes, and aren't lines of a spectrum. Its quartiles are those of the wavenumbers among which its kinetic energy along that axis is shared once all atoms move. Inside the host's bands these are rough, since they rest mostly on the perfect crystal's force constants, and are no sharp lines. A small v is a vacancy.", "structure_in_r²SCAN": {"shape": "One H lies between the sites, with 1 P at 1.59 Å, 2 Si at 1.87 Å and 3 C at 2.13 to 2.17 Å. One P lies on a 4-fold site of Si, with 1 H at 1.59 Å and 4 C at 1.84 to 1.98 Å. Those two atoms are 1.59 Å apart.", "point_group": "Cs", "atoms_Å": {"H#1": "0.000 0.000 0.000", "P#2": "-1.290 0.746 -0.546", "C#3": "0.059 1.767 -1.262", "C#4": "-1.500 -0.935 -1.263", "C#5": "-1.478 0.854 1.281", "Si#6": "0.091 -1.769 -0.588", "Si#7": "1.580 0.808 -0.588", "C#8": "-2.907 1.679 -1.201", "Si#9": "-4.506 0.829 -0.598", "Si#10": "-2.976 1.721 -3.108"}, "largest_force_left_eV/Å": 0.008}, "electrons_in_r²SCAN": {"net_spin_μB": 0, "least_gap_within_one_spin_at_the_k_point_eV": 2.94, "energies_of_other_net_spins_above_it_unrelaxed_eV": {"2 μB": 3.0}}, "top_of_the_host's_phonon_bands_in_r²SCAN": "956 cm⁻¹, from the force constants of a perfect cell of 160 sites. Those lack the long-range field of the longest longitudinal optical waves, which may lie higher, or in a gap. Without that field a gap among the optical bands can also close, and a mode in it then isn't listed.", "local_modes": [{"r²SCAN_wavenumber_cm⁻¹": 1588, "degeneracy": 1, "lies": "66% above the host's phonon bands", "shares_of_its_kinetic_energy": {"H#1": 0.96}, "moves_for_a_longest_of_1": {"H#1": "0.80 -0.48 0.37"}, "changes_of_bonds_with_those_moves": {"H#1–P#2": 1.01, "H#1–Si#6": -0.37, "H#1–Si#7": -0.34}, "direction_of_H#1's_move": "68° from the c axis", "isotopes_in_r²SCAN": [{"change": "D in place of H at H#1", "wavenumber_cm⁻¹": 1154, "shift_cm⁻¹": -434.9, "ratio_of_H's_to_D's": 1.377}], "by_method_cm⁻¹": {"r²SCAN": 1588, "HSE06": 1590, "PBEsol": 1482, "RPBE": 1509}, "methods'_range_as_%_of_their_mean": 7.0}, {"r²SCAN_wavenumber_cm⁻¹": 1496, "degeneracy": 1, "lies": "56% above the host's phonon bands", "shares_of_its_kinetic_energy": {"H#1": 0.95, "C#4": 0.02, "C#3": 0.02}, "moves_for_a_longest_of_1": {"H#1": "-0.51 -0.86 -0.01"}, "changes_of_bonds_with_those_moves": {"H#1–Si#6": -0.79, "H#1–Si#7": 0.8}, "direction_of_H#1's_move": "90° from the c axis", "isotopes_in_r²SCAN": [{"change": "D in place of H at H#1", "wavenumber_cm⁻¹": 1096, "shift_cm⁻¹": -399.6, "ratio_of_H's_to_D's": 1.364}], "by_method_cm⁻¹": {"r²SCAN": 1496, "HSE06": 1508, "PBEsol": 1454, "RPBE": 1466}, "methods'_range_as_%_of_their_mean": 3.6}, {"r²SCAN_wavenumber_cm⁻¹": 1385, "degeneracy": 1, "lies": "45% above the host's phonon bands", "shares_of_its_kinetic_energy": {"H#1": 0.95, "C#5": 0.02}, "moves_for_a_longest_of_1": {"H#1": "-0.32 0.18 0.93"}, "changes_of_bonds_with_those_moves": {"H#1–Si#6": 0.48, "H#1–Si#7": 0.48}, "direction_of_H#1's_move": "21° from the c axis", "isotopes_in_r²SCAN": [{"change": "D in place of H at H#1", "wavenumber_cm⁻¹": 1021, "shift_cm⁻¹": -364.2, "ratio_of_H's_to_D's": 1.357}], "by_method_cm⁻¹": {"r²SCAN": 1385, "HSE06": 1386, "PBEsol": 1316, "RPBE": 1334}, "methods'_range_as_%_of_their_mean": 5.2}, {"r²SCAN_wavenumber_cm⁻¹": 721, "degeneracy": 1, "lies": "in the gap between the host's phonon bands, from 627 to 740 cm⁻¹", "motion": "It's mostly a motion of other atoms, with under a tenth of its kinetic energy on H#1 and P#2.", "shares_of_its_kinetic_energy": {"C#3": 0.44, "C#4": 0.1, "C#5": 0.05, "Si#7": 0.04, "C#8": 0.04}, "moves_for_a_longest_of_1": {"H#1": "-0.38 -0.25 0.02", "P#2": "-0.11 -0.07 -0.01", "C#3": "0.98 -0.18 0.11", "C#4": "-0.42 0.16 -0.17", "C#5": "-0.17 -0.20 0.23", "Si#6": "0.10 -0.05 0.03", "Si#7": "-0.18 0.08 -0.04", "C#8": "0.12 0.26 -0.05"}, "changes_of_bonds_with_those_moves": {"H#1–P#2": -0.12, "H#1–Si#6": -0.17, "H#1–Si#7": 0.33, "P#2–C#3": 0.69, "P#2–C#4": -0.11, "P#2–C#5": 0.23}, "isotopes_in_r²SCAN": [{"change": "¹³C in place of ¹²C at C#3", "wavenumber_cm⁻¹": 705, "shift_cm⁻¹": -15.6}]}, {"r²SCAN_wavenumber_cm⁻¹": 650, "degeneracy": 1, "lies": "in the gap between the host's phonon bands, from 627 to 740 cm⁻¹", "motion": "It's mostly a motion of other atoms, with under a tenth of its kinetic energy on H#1 and P#2.", "shares_of_its_kinetic_energy": {"C#8": 0.61, "Si#10": 0.06, "Si#9": 0.06}, "moves_for_a_longest_of_1": {"H#1": "-0.11 0.07 0.04", "C#3": "-0.11 0.00 -0.01", "C#4": "-0.04 0.09 0.00", "C#5": "-0.08 0.05 -0.08", "Si#6": "0.07 0.01 0.03", "Si#7": "0.03 -0.07 0.02", "C#8": "-0.82 0.47 -0.33", "Si#9": "0.20 -0.03 0.02", "Si#10": "0.12 -0.08 0.16"}, "changes_of_bonds_with_those_moves": {"H#1–P#2": -0.14, "P#2–C#8": 1.03}, "isotopes_in_r²SCAN": [{"change": "¹³C in place of ¹²C at C#8", "no_value": "It then mixes with other modes, or no longer counts as local."}]}], "light_atoms_in_r²SCAN": [{"atom": "H#1", "neighbours_Å": {"P#2": 1.587, "Si#6": 1.867, "Si#7": 1.869}, "principal_axes": [{"axis": "-0.79 0.47 -0.39", "force_constant_eV/Å²": 9.03, "own_wavenumber_cm⁻¹": 1561, "quartiles_cm⁻¹": [1590, 1590, 1590]}, {"axis": "0.51 0.86 0.01", "force_constant_eV/Å²": 7.94, "own_wavenumber_cm⁻¹": 1464, "quartiles_cm⁻¹": [1500, 1500, 1500]}, {"axis": "-0.34 0.19 0.92", "force_constant_eV/Å²": 6.83, "own_wavenumber_cm⁻¹": 1358, "quartiles_cm⁻¹": [1380, 1380, 1380]}], "harmonic_zero_point_energy_saved_by_D_meV": 79}, {"atom": "P#2", "neighbours_Å": {"H#1": 1.587, "C#3": 1.838, "C#4": 1.839, "C#5": 1.84, "C#8": 1.978}, "principal_axes": [{"axis": "0.52 0.86 -0.05", "force_constant_eV/Å²": 32.3, "own_wavenumber_cm⁻¹": 532, "quartiles_cm⁻¹": [370, 440, 600]}, {"axis": "0.26 -0.22 -0.94", "force_constant_eV/Å²": 32.0, "own_wavenumber_cm⁻¹": 530, "quartiles_cm⁻¹": [370, 430, 600]}, {"axis": "0.82 -0.47 0.33", "force_constant_eV/Å²": 17.6, "own_wavenumber_cm⁻¹": 393, "quartiles_cm⁻¹": [230, 300, 450]}]}], "bonds_by_method_Å": {"H#1–P#2": {"r²SCAN": 1.587, "HSE06": 1.593, "PBEsol": 1.642, "RPBE": 1.624}}, "host_crystal": {"primitive_cell_Å": ["3.0779 0.0000 0.0000", "-1.5390 2.6655 0.0000", "0.0000 0.0000 10.0772"], "supercell_matrices": {"96 sites": [[4, 2, 0], [-2, 2, 0], [1, 2, 1]]}}, "run_times": ["r²SCAN relaxation, force constants and local modes, in VASP, in the small cell (97 atoms): 2,455 s on 16 vCPUs (AMD EPYC).", "HSE06 relaxation and displacements, in VASP, in the small cell (97 atoms): 1,180 s on 32 vCPUs (Intel Xeon).", "PBEsol relaxation and displacements, in VASP, in the small cell (97 atoms): 319 s on 16 vCPUs (AMD EPYC).", "RPBE relaxation and displacements, in VASP, in the small cell (97 atoms): 330 s on 16 vCPUs (AMD EPYC).", "r²SCAN single point at another spin, in VASP, in the small cell (97 atoms): 213 s on 16 vCPUs (Intel Xeon)."]}